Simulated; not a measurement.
{"series": "Selective deposition: Mo(CO)₆ [hexacarbonylmolybdenum] on a layer of Hhfac [hexafluoroacetylacetone (enol)] on each surface", "what_changes": "the surface", "about": "These values are gathered from the members' own records, and the series may have further members that aren't given here. A pair of members is compared in the methods that have both. The methods disagree on it if two put it in opposite orders, each by more than any stated margin, and it's otherwise too close to tell if one is within that margin. Signs are counted likewise. A percentage is null where the mean size is within the margin. Agreement between methods doesn't show that they're right.", "quantities": [{"quantity": "the whole precursor's adsorption energy on the full layer, in eV", "methods_and_checks": ["Plane-wave PAW DFT on slabs in the DFT code. Learned potentials proposed the structures, r²SCAN+rVV10 converged them, and any other method is a single point on those. Energies have no zero-point terms. Each member has the fastest of its searched reactions, by transition-state theory at 250 °C and 10 Pa, so the sort can change along the series. A product can fall back until its by-product leaves, or until a further step uses it up, which is assumed to take a second. An H atom that splits off an arriving molecule on a metal is assumed not to return. The layer is one packing in a small periodic cell, on an ideal slab, and a missing molecule repeats in every cell. A real layer has a range of gaps, and boundaries and dirt, and can spread aside to make room. A co-reactant can also change it, as by hydrolysing a silane's remaining ligands. So these numbers don't say whether a real film grows. No barrier in a layer has been checked against a measurement. Forty cases on layers were searched again, from another seed and with twice the effort. In r²SCAN+rVV10, 76 bound states moved by 0.06 eV on average (5% of the binding), and three were lower by 0.2 to 0.9 eV. 126 reactions' tops moved by 0.15 eV (13% of their mean distance from the gas's level): 12 were lower by 0.2 to 1.3 eV, and 14 higher by 0.2 to 1.0. So the fastest rate at 250 °C moved over a hundredfold on 17 of 75 faces. Both searches share their potentials and their rules for sites, and can miss the same path. These are calculated steps on ideal slabs, and no forecast of whether or where a film grows, even where the methods agree. A rule that we built on such steps called 22 of 50 published cases of selective deposition rightly (44%), where always saying “no selectivity” gets 25."], "members": [{"member": "amorphous Al₂O₃ with 7.2 OH per nm²", "r²SCAN+rVV10": -0.55, "rev-vdW-DF2": -0.41, "optB88-vdW": -0.69, "HSE06-D3(BJ)": -0.44}, {"member": "amorphous Si₃N₄ with 4.3 NH₂ and 4.3 NH per nm²", "r²SCAN+rVV10": -0.53, "rev-vdW-DF2": -0.36, "optB88-vdW": -0.65, "HSE06-D3(BJ)": -0.41, "ωB97M-V": -0.5}, {"member": "bare Mo(110)", "r²SCAN+rVV10": -0.49, "rev-vdW-DF2": -0.31, "optB88-vdW": -0.55}, {"member": "bare TiN(100)", "r²SCAN+rVV10": -0.46, "rev-vdW-DF2": -0.33, "optB88-vdW": -0.54}]}, {"quantity": "the energy of the fastest reaction's top on the full layer, from the reactants, in eV", "methods_and_checks": ["Plane-wave PAW DFT on slabs in the DFT code. Learned potentials proposed the structures, r²SCAN+rVV10 converged them, and any other method is a single point on those. Energies have no zero-point terms. Each member has the fastest of its searched reactions, by transition-state theory at 250 °C and 10 Pa, so the sort can change along the series. A product can fall back until its by-product leaves, or until a further step uses it up, which is assumed to take a second. An H atom that splits off an arriving molecule on a metal is assumed not to return. The layer is one packing in a small periodic cell, on an ideal slab, and a missing molecule repeats in every cell. A real layer has a range of gaps, and boundaries and dirt, and can spread aside to make room. A co-reactant can also change it, as by hydrolysing a silane's remaining ligands. So these numbers don't say whether a real film grows. No barrier in a layer has been checked against a measurement. Forty cases on layers were searched again, from another seed and with twice the effort. In r²SCAN+rVV10, 76 bound states moved by 0.06 eV on average (5% of the binding), and three were lower by 0.2 to 0.9 eV. 126 reactions' tops moved by 0.15 eV (13% of their mean distance from the gas's level): 12 were lower by 0.2 to 1.3 eV, and 14 higher by 0.2 to 1.0. So the fastest rate at 250 °C moved over a hundredfold on 17 of 75 faces. Both searches share their potentials and their rules for sites, and can miss the same path. These are calculated steps on ideal slabs, and no forecast of whether or where a film grows, even where the methods agree. A rule that we built on such steps called 22 of 50 published cases of selective deposition rightly (44%), where always saying “no selectivity” gets 25."], "members": [{"member": "amorphous Al₂O₃ with 7.2 OH per nm²", "note": "[C₅HF₆O₂]* + Mo(CO)₆ → [C₅HF₆O₂]Mo(CO)₅* + CO, where the inhibitor's group is in square brackets. Its top is a constrained structure, and no saddle.", "r²SCAN+rVV10": 1.39, "rev-vdW-DF2": 1.47, "optB88-vdW": 1.23, "HSE06-D3(BJ)": 1.52}, {"member": "amorphous Si₃N₄ with 4.3 NH₂ and 4.3 NH per nm²", "note": "[C₅HF₆O₂]* + Mo(CO)₆ → [C₅HF₆O₂]Mo(CO)₅* + CO, where the inhibitor's group is in square brackets.", "r²SCAN+rVV10": 1.11, "rev-vdW-DF2": 1.33, "optB88-vdW": 1.04, "HSE06-D3(BJ)": 1.33, "ωB97M-V": 1.14}, {"member": "bare Mo(110)", "note": "[C₅HF₆O₂]* + Mo(CO)₆ → [C₅HF₆O₂]Mo(CO)₅* + CO, where the inhibitor's group is in square brackets.", "r²SCAN+rVV10": 3.03, "rev-vdW-DF2": 3.17, "optB88-vdW": 2.82}, {"member": "bare TiN(100)", "note": "[C₅HF₆O₂]* + Mo(CO)₆ → [C₅HF₆O₂]Mo(CO)₅* + CO, where the inhibitor's group is in square brackets. Its top is a constrained structure, and no saddle.", "r²SCAN+rVV10": 4.12, "rev-vdW-DF2": 4.97, "optB88-vdW": 4.51}]}, {"quantity": "the whole precursor's adsorption energy on the layer with one molecule missing, in eV", "methods_and_checks": ["Plane-wave PAW DFT on slabs in the DFT code. Learned potentials proposed the structures, r²SCAN+rVV10 converged them, and any other method is a single point on those. Energies have no zero-point terms. Each member has the fastest of its searched reactions, by transition-state theory at 250 °C and 10 Pa, so the sort can change along the series. A product can fall back until its by-product leaves, or until a further step uses it up, which is assumed to take a second. An H atom that splits off an arriving molecule on a metal is assumed not to return. The layer is one packing in a small periodic cell, on an ideal slab, and a missing molecule repeats in every cell. A real layer has a range of gaps, and boundaries and dirt, and can spread aside to make room. A co-reactant can also change it, as by hydrolysing a silane's remaining ligands. So these numbers don't say whether a real film grows. No barrier in a layer has been checked against a measurement. Forty cases on layers were searched again, from another seed and with twice the effort. In r²SCAN+rVV10, 76 bound states moved by 0.06 eV on average (5% of the binding), and three were lower by 0.2 to 0.9 eV. 126 reactions' tops moved by 0.15 eV (13% of their mean distance from the gas's level): 12 were lower by 0.2 to 1.3 eV, and 14 higher by 0.2 to 1.0. So the fastest rate at 250 °C moved over a hundredfold on 17 of 75 faces. Both searches share their potentials and their rules for sites, and can miss the same path. These are calculated steps on ideal slabs, and no forecast of whether or where a film grows, even where the methods agree. A rule that we built on such steps called 22 of 50 published cases of selective deposition rightly (44%), where always saying “no selectivity” gets 25."], "members": [{"member": "amorphous Al₂O₃ with 7.2 OH per nm²", "r²SCAN+rVV10": -0.61, "rev-vdW-DF2": -0.35, "optB88-vdW": -0.71, "HSE06-D3(BJ)": -0.39, "ωB97M-V": -0.59}, {"member": "amorphous Si₃N₄ with 4.3 NH₂ and 4.3 NH per nm²", "r²SCAN+rVV10": -0.72, "rev-vdW-DF2": -0.56, "optB88-vdW": -0.89, "HSE06-D3(BJ)": -0.73, "ωB97M-V": -0.79}, {"member": "bare Mo(110)", "r²SCAN+rVV10": -1.04, "rev-vdW-DF2": -0.75, "optB88-vdW": -1.02}, {"member": "bare TiN(100)", "r²SCAN+rVV10": -0.8, "rev-vdW-DF2": -0.11, "optB88-vdW": -0.63}]}, {"quantity": "the energy of the fastest reaction's top on the layer with one molecule missing, from the reactants, in eV", "methods_and_checks": ["Plane-wave PAW DFT on slabs in the DFT code. Learned potentials proposed the structures, r²SCAN+rVV10 converged them, and any other method is a single point on those. Energies have no zero-point terms. Each member has the fastest of its searched reactions, by transition-state theory at 250 °C and 10 Pa, so the sort can change along the series. A product can fall back until its by-product leaves, or until a further step uses it up, which is assumed to take a second. An H atom that splits off an arriving molecule on a metal is assumed not to return. The layer is one packing in a small periodic cell, on an ideal slab, and a missing molecule repeats in every cell. A real layer has a range of gaps, and boundaries and dirt, and can spread aside to make room. A co-reactant can also change it, as by hydrolysing a silane's remaining ligands. So these numbers don't say whether a real film grows. No barrier in a layer has been checked against a measurement. Forty cases on layers were searched again, from another seed and with twice the effort. In r²SCAN+rVV10, 76 bound states moved by 0.06 eV on average (5% of the binding), and three were lower by 0.2 to 0.9 eV. 126 reactions' tops moved by 0.15 eV (13% of their mean distance from the gas's level): 12 were lower by 0.2 to 1.3 eV, and 14 higher by 0.2 to 1.0. So the fastest rate at 250 °C moved over a hundredfold on 17 of 75 faces. Both searches share their potentials and their rules for sites, and can miss the same path. These are calculated steps on ideal slabs, and no forecast of whether or where a film grows, even where the methods agree. A rule that we built on such steps called 22 of 50 published cases of selective deposition rightly (44%), where always saying “no selectivity” gets 25."], "members": [{"member": "amorphous Al₂O₃ with 7.2 OH per nm²", "note": "[C₅HF₆O₂]* + Mo(CO)₆ → [C₅HF₆O₂]Mo(CO)₅* + CO, where the inhibitor's group is in square brackets.", "r²SCAN+rVV10": 1.11, "rev-vdW-DF2": 1.53, "optB88-vdW": 1.09, "HSE06-D3(BJ)": 1.42, "ωB97M-V": 0.99}, {"member": "amorphous Si₃N₄ with 4.3 NH₂ and 4.3 NH per nm²", "note": "[C₅HF₆O₂]* + Mo(CO)₆ → [C₅HF₆O₂]Mo(CO)₅* + CO, where the inhibitor's group is in square brackets.", "r²SCAN+rVV10": 0.78, "rev-vdW-DF2": 0.95, "optB88-vdW": 0.6, "HSE06-D3(BJ)": 0.77, "ωB97M-V": 0.68}, {"member": "bare Mo(110)", "note": "Mo(CO)₆ → Mo(CO)₅* + CO*. Its top is a constrained structure, and no saddle.", "r²SCAN+rVV10": -0.7, "rev-vdW-DF2": -0.23, "optB88-vdW": -0.51}, {"member": "bare TiN(100)", "note": "Mo(CO)₆ → Mo(CO)₅* + CO*.", "r²SCAN+rVV10": 0.74, "rev-vdW-DF2": 1.42, "optB88-vdW": 0.87}]}]}